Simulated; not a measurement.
{"formula": "Sc2Mg3", "space_group": "P4/mmm", "property": "plasma frequency and Fermi velocity", "method": {"name": "r²SCAN", "program": "The DFT code and BoltzTraP2 26.3.1", "known_error": "In our tests on 28 metals, its plasma frequencies missed the measured ones by 13% in the median and were mostly too high, most of all in the magnets Fe and FeSn, at 1.7 and 2.6 times the measured."}, "notes": ["BoltzTraP2 interpolated the bands from 5624 irreducible k-points. The sums over the Fermi surface are at 300 K, without spin–orbit coupling. The plasma frequency is Drude's, unscreened. All electrons are taken to have one mean free path λ, which isn't calculated. Correlations that make electrons heavier are left out.", "These are the figures of the magnetic order that is given, and can change much with that order."], "caution": "The crystal's structure or ground state is in some doubt; see the notes after the results.", "values": {"plasma_frequency_eV": 2.73, "rms_fermi_velocity_1e5_m_per_s": 3.18, "resistivity_times_mean_free_path_1e-16_ohm_m2": 24.0, "lowest_plasma_frequency_eV": 1.39, "highest_plasma_frequency_eV": 3.19, "resistivity_times_mean_free_path_along_best_axis_1e-16_ohm_m2": 18.2, "resistivity_times_mean_free_path_along_worst_axis_1e-16_ohm_m2": 67.0}, "structure": {"cell": {"a": 3.564, "c": 18.193}, "sites": [["Sc", "2g", 0, 0, 0.2027], ["Sc", "2g", 0, 0, 0.3991], ["Mg", "1a", 0, 0, 0], ["Mg", "1d", 0.5, 0.5, 0.5], ["Mg", "2h", 0.5, 0.5, 0.0987], ["Mg", "2h", 0.5, 0.5, 0.3009]], "relaxed_in": "r²SCAN", "starting_structure": "a guess, made by putting other elements into another crystal's structure, and relaxing or resizing it with learned potentials"}, "ground_state": {"method": "r²SCAN", "program": "dft", "energy_above_hull_meV_per_atom": 1, "magnetic_order": "antiferromagnetic"}, "notes_on_the_results": {"notes": ["The plasma frequency is 3.19 eV in the ab plane and 1.39 along c, with a root mean square of 2.73. On their own k-mesh, these sums have 0.65 states per eV and atom at the Fermi level.", "The resistivity times λ is 18.2 × 10⁻¹⁶ Ω m² in the ab plane and 67.0 along c, with a harmonic mean of 24.0.", "The remaining notes are on the crystal's structure and ground state.", "DFT often gives a metal weak moments that the real one lacks, so this one's may not be real."]}, "run_times": {"this_property": ["r²SCAN single point with band energies, 26 runs (20 atoms, 196 k-points, spin-polarised): from 31 s (bands at 30 k-points) to 2.5 min (bands at 320 k-points) on 16 vCPUs (AMD EPYC), summing to 43 min.", "BoltzTraP2, band interpolation and Boltzmann transport, 6 runs (20 atoms): from 5 s (40 bands, 30 irreducible k-points) to 62 s (44 bands, 2,106 irreducible k-points) on 4 vCPUs (AMD EPYC), summing to 1.8 min.", "BoltzTraP2, band interpolation and Boltzmann transport (20 atoms, 44 bands, 5,624 irreducible k-points): 3.1 min on 32 vCPUs (AMD EPYC).", "Together these used 13 vCPU-hours."]}}